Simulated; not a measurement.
{"formula": "La4Ni2Ga5", "space_group": "P2/m", "property": "Bader charges", "method": {"name": "r²SCAN, with Bader's analysis of the density", "program": "our DFT code", "known_error": "In our tests on over 100 crystals, our DFT code's and VASP's mean charges of an element differed by 0.01 e in the median, and by about 0.3 e at most, in perchlorates, where our DFT code's match a calculation with all the electrons."}, "notes": ["Sites are numbered by element in the order of the structure's list, and are given only where an element's atoms differ by 0.05 e or more.", "A Bader charge is not an oxidation state: in a salt it's usually smaller, and in an alloy it also counts how the atoms share the space.", "Our own script averages the atoms' charges, and gives any maximum of the density on a bond between two like atoms of a non-metal or metalloid to those atoms.", "Electrons between the atoms, as in an electride, count as an atom's unless the density has a maximum there."], "caution": "The crystal's structure or ground state is in some doubt; see the notes after the results.", "values": {"mean_charges_e": {"La": 1.32, "Ni": -0.79, "Ga": -0.74}, "charges_of_unlike_sites_e": {"La1": 1.35, "La2": 1.28, "Ga1": -0.77, "Ga2": -0.77, "Ga3": -0.69}, "mean_basin_volumes_Å3": {"La": 24.4, "Ni": 19.0, "Ga": 24.6}}, "structure": {"cell": {"a": 6.66, "b": 4.444, "c": 8.744, "beta": 86.47}, "sites": [["La", "2m", 0.2298, 0, 0.6422], ["La", "2m", 0.2899, 0, 0.1531], ["Ni", "2n", 0.4914, 0.5, 0.369], ["Ga", "1b", 0, 0.5, 0], ["Ga", "2n", 0.1344, 0.5, 0.3892], ["Ga", "2n", 0.3639, 0.5, 0.8887]], "relaxed_in": "r²SCAN", "starting_structure": "a guess, made by putting other elements into a known structure and scaling its cell"}, "ground_state": {"method": "r²SCAN", "program": "our DFT code", "energy_above_hull_meV_per_atom": 163, "magnetic_order": "none"}, "notes_on_the_results": {"notes": ["The remaining notes are on the crystal's structure and ground state.", "The crystal's relaxation moved far from the starting structure."]}, "run_times": {"this_property": ["Our DFT code, r²SCAN single point with Bader charges (11 atoms, 360 k-points): 25 s on 16 vCPUs (AMD EPYC)."]}}